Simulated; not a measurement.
{"formula": "Cs2NaCmI6", "space_group": "Fm-3m", "property": "orbital make-up of the electronic states", "method": {"name": "r²SCAN+rVV10, with Löwdin's projections of the states", "program": "our DFT code", "known_error": "In our tests on 61 crystals, our DFT code and VASP agreed within 0.05 eV on a centre and 1 point on a share nine times in ten, but another choice of orbitals often changes a share by 10 to 60% of itself, and typically moves a centre by 0.1 eV, or by 0.3 for an early metal's d and 0.7 for a metal's p."}, "notes": ["Our DFT code projects the states on free atoms' orbitals, made orthogonal by Löwdin's method, and our own script averages over energy, so counts and shares are approximate.", "A shell's centre is the mean energy of the middle 80% of its filled states, over all its element's atoms, and its marks are the means around their 10% and 90% points. Its count includes its share of the bonds, so a formally empty shell has one too.", "Energies are from the valence-band top, and states are counted down to −12 eV, or −17 for Cs 5p, Cm 6d and I 5p. A shell may have gaps between its marks, so its centre is a mean and needn't be a level. Weight in a distant band can pull a mark far out, and the centre too.", "In reality the 5f states of Cm are much changed by spin–orbit coupling and by correlation, which are left out, so their figures are only a rough guide.", "The shares of the highest filled and the lowest empty state are means over any states that are degenerate with them. Those within 0.3 eV can differ, since a flatter band nearby can outweigh that state.", "The rest of the states lies in shells that aren't named, such as most elements' outer s, or in no orbital, as between the atoms. Most metals' empty p shells aren't projected on, so their neighbours' counts and shares take in part of that weight.", "The empty d shell of Cs isn't projected on, so the other atoms' shares take in part of that weight.", "The d shell of Cm is wide enough to take in part of the neighbours' states, so its weight in the filled states can be too high.", "These states are calculated without spin–orbit coupling, which would split Cs 5p and I 5p.", "The remaining notes are on the crystal's structure and ground state.", "Nearly all the compounds of Cm from which the hull is built are copies of like elements' compounds, so a missing competing phase is likelier than usual.", "The gap of a halide in r²SCAN+rVV10 is typically 25 to 35% too narrow, by our tests.", "With spin–orbit coupling a gap in r²SCAN+rVV10 is usually too narrow, so it needn't be nearer the real one than the gap without.", "r²SCAN+rVV10 can choose the wrong magnetic order, or give one to a crystal that really has none."], "caution": "The crystal's structure or ground state is in some doubt; see the notes after the results.", "values": {"filled_shells": {"Cs 5p": {"electrons_per_atom": 6.0, "centre_eV": -7.5, "lower_mark_eV": -7.5, "upper_mark_eV": -7.5}, "Cm 6d": {"electrons_per_atom": 1.9, "centre_eV": null, "lower_mark_eV": null, "upper_mark_eV": -1.1}, "Cm 5f": {"electrons_per_atom": 7.2, "centre_eV": -2.41, "lower_mark_eV": -2.6, "upper_mark_eV": -1.7}, "I 5p": {"electrons_per_atom": 5.5, "centre_eV": -1.15, "lower_mark_eV": -2.3, "upper_mark_eV": -0.3}}, "shares_within_0.3_eV_of_the_valence_band_top_percent": {"I 5p": 96, "Cm 5f": 2, "the rest": 1}, "shares_within_0.3_eV_of_the_conduction_band_bottom_percent": {"Cm 5f": 96, "I 5p": 2, "the rest": 2}, "shares_of_the_highest_filled_state_percent": {"I 5p": 100}, "shares_of_the_lowest_empty_state_percent": {"Cm 5f": 98, "the rest": 2}, "other_spins_edge_below_the_valence_band_top_eV": 0.0, "other_spins_edge_above_the_conduction_band_bottom_eV": 0.72, "top_and_bottom_have_opposite_spins": false}, "structure": {"cell": {"a": 12.202}, "sites": [["Cs", "8c", 0.25, 0.25, 0.25], ["Na", "4a", 0, 0, 0], ["Cm", "4b", 0.5, 0.5, 0.5], ["I", "24e", 0.2507, 0, 0]], "relaxed_in": "r²SCAN+rVV10", "starting_structure": "a guess, made by putting other elements into another crystal's structure, with its cell estimated from like compounds, by learned potentials and a fit to DFT's volumes"}, "ground_state": {"method": "r²SCAN+rVV10", "program": "our DFT code", "energy_above_hull_meV_per_atom": 14, "magnetic_order": "ferromagnetic", "kind_of_order_is_decided_in_this_method": false}, "notes_on_the_results": {"notes": ["Part of Cm 6d lies far down, among the s bands, which pull its lower mark down to −11.3 eV, and can pull its centre too, which comes out at −2.87 eV, so neither is given as a value.", "The highest energy at which Cs 5p holds most of the states is −7.48 eV, and the next band begins 4.05 eV above that.", "The remaining notes are on the crystal's structure and ground state.", "The magnetic order is undecided, since the lowest states are too close to rank with confidence. The spins lie 8.6 Å or more apart and hardly couple, so they would be paramagnetic at all but the lowest temperatures."]}, "run_times": {"this_property": ["Our DFT code, r²SCAN+rVV10 single point with density of states (10 atoms, 4×4×4 k-mesh, 8×8×8 k-mesh for the density of states, spin-polarised): 42 s on 16 vCPUs (Intel Xeon)."]}}